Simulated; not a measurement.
{"property": "segregation of a dopant, solute or vacancy to a planar fault", "host": "Ru", "host_structure": "hcp", "fault": "coherent twin boundary on (1 0 -1 2)", "guest": "Pt on a site of Ru", "series": ["Guests on sites of Ru at the coherent twin boundary on (1 0 -1 2) in hcp Ru"], "definition": "A segregation energy is that of the cell with the guest at a site, less that with it at the reference, 8.2 Å from the fault's middle. A negative one means that the fault binds the guest. The crystal is mirrored across the boundary.", "method": "r²SCAN, with plane waves and PAW, in a fixed periodic cell of 264 sites, in which the faults lie 17 Å apart and the guest 10.3 Å from its images. The learned potential PET-MAD, which knows no charge, relaxed 15 starts, with the guest or its neighbours pushed off each site. r²SCAN relaxed every atom, from each ideal site, keeping each start's symmetry. The plane waves faded out smoothly about a cutoff of 570 eV, with Gaussian smearing of 0.2 eV, and energies are taken to zero width. It was relaxed on 3×3×1 k-points, and its energy is on 6×6×2. The DFT code's search for lower electronic states ran on each final structure, on the coarser mesh, and included magnetic ones. PBEsol and RPBE repeated the main sites as single points on r²SCAN's structures, at 360 and 360 eV. The structures were scaled by 0.996 for PBEsol and 1.011 for RPBE, which brings the pure host to that functional's own volume. There is no spin–orbit coupling, and no vibration or temperature. Neighbours are listed out to 3.22 Å, or to 1.22 times the nearest one's distance if that is more.", "known_errors": "These segregation energies haven't been checked against measurements. Wider or longer cells, or denser k-meshes, moved the energies of ten substitutional solutes in nonmagnetic elemental metals by 0.005 eV (5%) on average, and at most by 0.02. Larger cells weren't tried in compounds. A search with three times the starts and no symmetry changed one of 13 cases drawn at random, none of them an interstitial, by over 0.01 eV. That was Ni in TiN, by 0.06, which can leave its site in several directions. A metal's expansion is an estimate, corrected by the finer mesh's stress and a guessed stiffness, and can differ by 0.05 Å from its relaxed structure's.", "segregation_energy_on_the_tighter_site_in_the_fault's_middle_plane_eV": {"r2SCAN": 0.131, "PBEsol": 0.127, "RPBE": 0.114}, "agreement": "The methods agree on the sign. They span 0.017, or 14% of their mean size.", "lowest_site_near_the_fault": {"height_ang": 0.0, "segregation_energy_eV": {"r2SCAN": -0.169, "PBEsol": -0.153, "RPBE": -0.157}}, "sites": [{"height_ang": 0.0, "segregation_energy_eV": {"r2SCAN": 0.131, "PBEsol": 0.127, "RPBE": 0.114}, "r2SCAN": {"without_the_guest": {"neighbours_ang": "4 Ru at 2.530, 1 Ru at 2.589, 4 Ru at 2.641, 2 Ru at 2.704", "bader_charge_e": -0.01}, "neighbours_ang": "4 Ru at 2.570, 1 Ru at 2.641, 4 Ru at 2.661, 2 Ru at 2.720", "move_off_the_site_ang": 0.01, "bader_charge_e": -0.58, "segregation_on_the_coarser_mesh_eV": 0.119}}, {"height_ang": 0.0, "segregation_energy_eV": {"r2SCAN": -0.169, "PBEsol": -0.153, "RPBE": -0.157}, "r2SCAN": {"without_the_guest": {"neighbours_ang": "1 Ru at 2.589, 4 Ru at 2.669, 2 Ru at 2.704, 4 Ru at 2.928, 2 Ru at 2.934", "bader_charge_e": 0.01}, "neighbours_ang": "1 Ru at 2.597, 6 Ru at 2.729, 4 Ru at 2.921, 2 Ru at 2.959", "move_off_the_site_ang": 0.03, "bader_charge_e": -0.54, "segregation_on_the_coarser_mesh_eV": -0.17}}, {"height_ang": -1.31, "segregation_energy_eV": {"r2SCAN": -0.048}, "r2SCAN": {"without_the_guest": {"neighbours_ang": "1 Ru at 2.619, 2 Ru at 2.641, 2 Ru at 2.647, 2 Ru at 2.669, 2 Ru at 2.704, 2 Ru at 2.715, 1 Ru at 2.802", "bader_charge_e": -0.01}, "neighbours_ang": "2 Ru at 2.663, 3 Ru at 2.670, 4 Ru at 2.726, 2 Ru at 2.736, 1 Ru at 2.836", "move_off_the_site_ang": 0.01, "bader_charge_e": -0.58, "segregation_on_the_coarser_mesh_eV": -0.051}}, {"height_ang": -7.66, "segregation_energy_eV": {"r2SCAN": 0.016}, "r2SCAN": {"without_the_guest": {"neighbours_ang": "3 Ru at 2.635, 2 Ru at 2.644, 1 Ru at 2.652, 4 Ru at 2.704, 2 Ru at 2.709", "bader_charge_e": 0.0}, "neighbours_ang": "3 Ru at 2.667, 2 Ru at 2.674, 1 Ru at 2.684, 4 Ru at 2.724, 2 Ru at 2.728", "move_off_the_site_ang": 0.0, "bader_charge_e": -0.57, "segregation_on_the_coarser_mesh_eV": 0.006}}, {"height_ang": -8.18, "role": "the reference", "stands_at_eV": 0.0, "r2SCAN": {"without_the_guest": {"neighbours_ang": "4 Ru at 2.637, 2 Ru at 2.654, 2 Ru at 2.697, 2 Ru at 2.704, 2 Ru at 2.709", "bader_charge_e": 0.0}, "neighbours_ang": "4 Ru at 2.671, 2 Ru at 2.680, 2 Ru at 2.718, 2 Ru at 2.723, 2 Ru at 2.728", "move_off_the_site_ang": 0.0, "bader_charge_e": -0.57}}], "relaxation_volume_at_the_reference_from_the_cell's_pressure_r2SCAN_ang3": 1.5, "clean_fault_r2SCAN": {"energy_mJ_per_m2": 981, "expansion_along_the_normal_ang": 0.09, "volume_for_each_site_ang3": 13.57}, "perfect_crystal_r2SCAN": {"space_group": "P6_3/mmc (194)", "unstrained_cell_to_which_the_indices_refer": {"a_ang": 2.704, "b_ang": 2.704, "c_ang": 4.263, "alpha": 90.0, "beta": 90.0, "gamma": 120.0}, "bulk_modulus_at_fixed_shape_and_sites_GPa": 338}, "structures_r2SCAN": {"about": "The atoms are those nearest the guest, in Å from it, with z along the fault's normal.", "cell_ang": [[8.113, -6.333, 0.0], [8.113, 6.333, 0.0], [0.0, 0.0, 34.85]], "at_a_height_of_0.0_ang": ["Pt 0.000 0.000 0.000", "Ru -1.371 -0.896 -1.980", "Ru -1.371 -0.896 1.980", "Ru 1.371 -0.896 -1.980", "Ru 1.371 -0.896 1.980", "Ru 0.000 -2.641 0.000", "Ru -1.369 1.861 -1.321", "Ru -1.369 1.861 1.321", "Ru 1.369 1.861 -1.321", "Ru 1.369 1.861 1.321", "Ru 2.720 -0.010 0.000", "Ru -2.720 -0.010 0.000", "Ru 0.000 0.867 -3.451", "Ru 0.000 0.867 3.451", "Ru 2.697 -2.600 0.000", "Ru -2.697 -2.600 0.000", "Ru 0.000 3.749 0.000", "Ru 0.000 -2.882 -2.918", "Ru 0.000 -2.882 2.918", "Ru -2.703 0.870 -3.457", "Ru -2.703 0.870 3.457", "Ru 2.703 0.870 -3.457", "Ru 2.703 0.870 3.457", "Ru 0.000 3.450 -2.924", "Ru 0.000 3.450 2.924", "Ru 4.060 -0.885 -1.958", "Ru 4.060 -0.885 1.958", "Ru -4.060 -0.885 -1.958", "Ru -4.060 -0.885 1.958", "Ru -2.709 3.741 0.000"], "at_the_reference": ["Pt 0.000 0.000 0.000", "Ru 0.000 -0.288 -2.653", "Ru 0.000 2.617 0.533", "Ru -1.362 0.871 2.129", "Ru 1.362 0.871 2.129", "Ru 1.363 -2.039 -1.082", "Ru -1.363 -2.039 -1.082", "Ru 1.364 -1.749 1.570", "Ru -1.364 -1.749 1.570", "Ru 2.723 0.000 0.005", "Ru -2.723 0.000 0.005", "Ru -1.358 1.746 -1.597", "Ru 1.358 1.746 -1.597", "Ru 0.000 -0.871 3.656", "Ru -2.704 2.588 0.523", "Ru 2.704 2.588 0.523", "Ru 2.706 -0.278 -2.625", "Ru -2.706 -0.278 -2.625", "Ru 0.000 -3.751 0.520", "Ru 0.000 2.877 3.161", "Ru 0.000 -2.875 -3.168", "Ru 2.705 -0.870 3.656", "Ru -2.705 -0.870 3.656", "Ru -1.353 4.321 -1.065", "Ru 1.353 4.321 -1.065", "Ru 2.706 -3.749 0.521", "Ru -4.060 0.858 2.105", "Ru 4.060 0.858 2.105", "Ru -2.706 -3.749 0.521", "Ru 4.058 -2.018 -1.067"]}, "run_times": ["r²SCAN relaxation of the perfect crystal, in the DFT code (2 atoms): 19 s on 8 vCPUs (AMD EPYC).", "a search of a boundary's structures on the learned potential PET-MAD (44 atoms): 78 s on 16 vCPUs (AMD EPYC).", "r²SCAN relaxation of a fault, with single points of it and of the perfect crystal, in the DFT code (44 atoms): 1,285 s on 16 vCPUs (AMD EPYC).", "a search of a guest's sites and forms on the learned potential PET-MAD (264 atoms): 78 s on 16 vCPUs (AMD EPYC).", "r²SCAN runs of the wide cell without a guest, in the DFT code, 2 runs (264 atoms): 606 to 813 s each on 16 vCPUs (AMD EPYC).", "r²SCAN relaxation and single point of a guest at one site, in the DFT code, 5 runs (264 atoms): 217 to 254 s each on one H200.", "PBEsol search for the perfect crystal's volume, in the DFT code (2 atoms): 7 s on 8 vCPUs (AMD EPYC).", "PBEsol single points on r²SCAN's structures, in the DFT code, 3 runs (264 atoms): 1,677 to 2,604 s each on 32 vCPUs (AMD EPYC, Intel Xeon).", "RPBE search for the perfect crystal's volume, in the DFT code (2 atoms): 9 s on 8 vCPUs (AMD EPYC).", "RPBE single points on r²SCAN's structures, in the DFT code, 3 runs (264 atoms): 1,674 to 2,085 s each on 32 vCPUs (AMD EPYC, Intel Xeon)."]}